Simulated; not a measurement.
{"property": "segregation of a dopant, solute or vacancy to a planar fault", "host": "RuAl", "host_structure": "B2", "fault": "top of the slip by [0 0 1] on (1 1 0)", "guest": "Ta on a site of Al", "series": ["Guests on sites of Al at the top of the slip by [0 0 1] on (1 1 0) in B2 RuAl"], "definition": "A segregation energy is that of the cell with the guest at a site, less that with it at the reference, 9.5 Å from the fault's middle. A negative one means that the fault binds the guest. The crystal has slipped by 0.50 of the vector, where its energy is highest, so a negative one lowers the barrier to slip.", "method": "r²SCAN, with plane waves and PAW, in a fixed periodic cell of 120 sites, in which the faults lie 21 Å apart and the guest 8.4 Å from its images. The learned potential PET-MAD, which knows no charge, relaxed 15 starts, with the guest or its neighbours pushed off each site. r²SCAN relaxed every atom, from each ideal site, keeping each start's symmetry, with each atomic plane's centre held sideways. The plane waves faded out smoothly about a cutoff of 450 eV, with Gaussian smearing of 0.2 eV, and energies are taken to zero width. It was relaxed on 3×3×1 k-points, and its energy is on 9×8×3. The DFT code's search for lower electronic states ran on each final structure, on the coarser mesh, and included magnetic ones. PBEsol and RPBE repeated the main sites as single points on r²SCAN's structures, at 360 and 360 eV. The structures were scaled by 0.998 for PBEsol and 1.013 for RPBE, which brings the pure host to that functional's own volume. There is no spin–orbit coupling, and no vibration or temperature. Neighbours are listed out to 3.15 Å, or to 1.22 times the nearest one's distance if that is more.", "known_errors": "These segregation energies haven't been checked against measurements. Wider or longer cells, or denser k-meshes, moved the energies of ten substitutional solutes in nonmagnetic elemental metals by 0.005 eV (5%) on average, and at most by 0.02. Larger cells weren't tried in compounds. A search with three times the starts and no symmetry changed one of 13 cases drawn at random, none of them an interstitial, by over 0.01 eV. That was Ni in TiN, by 0.06, which can leave its site in several directions. A metal's expansion is an estimate, corrected by the finer mesh's stress and a guessed stiffness, and can differ by 0.05 Å from its relaxed structure's.", "doubts": ["Some of these results are doubtful; see the notes after them."], "segregation_energy_on_the_site_nearest_the_fault's_middle_eV": {"r2SCAN": 0.911, "PBEsol": 0.723, "RPBE": 0.719}, "agreement": "The methods agree on the sign. They span 0.192, or 24% of their mean size.", "lowest_site_near_the_fault": {"height_ang": -5.3, "segregation_energy_eV": {"r2SCAN": -0.007, "PBEsol": 0.0, "RPBE": 0.005}}, "sites": [{"height_ang": -1.22, "segregation_energy_eV": {"r2SCAN": 0.911, "PBEsol": 0.723, "RPBE": 0.719}, "r2SCAN": {"without_the_guest": {"neighbours_ang": "1 Ru at 2.441, 2 Ru at 2.470, 4 Ru at 2.602, 2 Al at 2.848, 2 Al at 2.983", "bader_charge_e": 1.98, "moment_muB": -0.01}, "neighbours_ang": "1 Ru at 2.501, 1 Ru at 2.563, 1 Ru at 2.568, 4 Ru at 2.642, 2 Al at 2.963, 2 Al at 3.022", "move_off_the_site_ang": 0.14, "bader_charge_e": 1.33, "moment_muB": -0.03, "segregation_on_the_coarser_mesh_eV": 0.924}}, {"height_ang": -3.13, "segregation_energy_eV": {"r2SCAN": 0.145, "PBEsol": 0.101, "RPBE": 0.094}, "r2SCAN": {"without_the_guest": {"neighbours_ang": "4 Ru at 2.584, 2 Ru at 2.595, 2 Ru at 2.675, 2 Al at 2.848, 2 Al at 2.983, 2 Al at 3.021", "bader_charge_e": 2.11, "moment_muB": -0.0}, "neighbours_ang": "2 Ru at 2.606, 4 Ru at 2.612, 2 Ru at 2.729, 2 Al at 2.903, 2 Al at 2.998, 2 Al at 3.011", "move_off_the_site_ang": 0.04, "bader_charge_e": 1.43, "moment_muB": -0.02, "segregation_on_the_coarser_mesh_eV": 0.122}}, {"height_ang": -5.3, "segregation_energy_eV": {"r2SCAN": -0.007, "PBEsol": 0.0, "RPBE": 0.005}, "r2SCAN": {"without_the_guest": {"neighbours_ang": "4 Ru at 2.580, 4 Ru at 2.584, 2 Al at 2.957, 2 Al at 2.983, 2 Al at 3.021", "bader_charge_e": 2.12, "moment_muB": 0.0}, "neighbours_ang": "6 Ru at 2.617, 2 Ru at 2.636, 2 Al at 2.971, 2 Al at 2.988, 2 Al at 3.038", "move_off_the_site_ang": 0.01, "bader_charge_e": 1.44, "moment_muB": -0.0, "segregation_on_the_coarser_mesh_eV": -0.046}}, {"height_ang": -7.37, "segregation_energy_eV": {"r2SCAN": -0.052}, "r2SCAN": {"without_the_guest": {"neighbours_ang": "6 Ru at 2.585, 2 Ru at 2.592, 2 Al at 2.957, 2 Al at 2.983, 2 Al at 3.002", "bader_charge_e": 2.11, "moment_muB": 0.0}, "neighbours_ang": "4 Ru at 2.621, 4 Ru at 2.631, 2 Al at 2.981, 2 Al at 2.989, 2 Al at 3.009", "move_off_the_site_ang": 0.01, "bader_charge_e": 1.43, "moment_muB": 0.0, "segregation_on_the_coarser_mesh_eV": -0.072}}, {"height_ang": -9.51, "role": "the reference", "stands_at_eV": 0.0, "r2SCAN": {"without_the_guest": {"neighbours_ang": "8 Ru at 2.582, 2 Al at 2.969, 2 Al at 2.983, 2 Al at 3.002", "bader_charge_e": 2.12, "moment_muB": -0.0}, "neighbours_ang": "6 Ru at 2.620, 2 Ru at 2.629, 4 Al at 2.989, 2 Al at 3.009", "move_off_the_site_ang": 0.01, "bader_charge_e": 1.43, "moment_muB": 0.0}}], "clean_fault_r2SCAN": {"energy_mJ_per_m2": 1130, "expansion_along_the_normal_ang": 0.31, "volume_for_each_site_ang3": 13.47}, "perfect_crystal_r2SCAN": {"space_group": "Pm-3m (221)", "unstrained_cell_to_which_the_indices_refer": {"a_ang": 2.983, "b_ang": 2.983, "c_ang": 2.983, "alpha": 90.0, "beta": 90.0, "gamma": 90.0}, "bulk_modulus_at_fixed_shape_and_sites_GPa": 220}, "structures_r2SCAN": {"about": "The atoms are those nearest the guest, in Å from it, with z along the fault's normal.", "cell_ang": [[0.0, 8.438, 0.0], [-8.95, 0.0, 0.0], [-1.492, 0.0, 21.407]], "at_a_height_of_-1.22_ang": ["Ta 0.000 0.000 0.000", "Ru -0.001 0.000 2.501", "Ru 1.486 0.000 -2.089", "Ru -1.489 0.000 -2.092", "Ru 1.538 2.141 0.148", "Ru 1.538 -2.141 0.148", "Ru -1.544 2.142 0.144", "Ru -1.544 -2.142 0.144", "Al -0.001 2.132 -2.057", "Al -0.001 -2.132 -2.057", "Al 3.019 0.000 -0.142", "Al -3.019 0.000 -0.143", "Al -1.508 2.122 2.607", "Al -1.508 -2.122 2.607", "Al 1.506 2.123 2.610", "Al 1.506 -2.123 2.610", "Ru 2.965 0.000 2.291", "Ru -2.970 0.000 2.291", "Al 2.995 2.114 -2.079", "Al 2.995 -2.114 -2.079", "Al -2.998 2.113 -2.081", "Al -2.998 -2.113 -2.081", "Al -0.003 4.219 -0.147", "Al 0.000 0.000 -4.225"], "at_the_reference": ["Ta 0.000 0.000 0.000", "Ru -1.517 2.137 0.011", "Ru -1.517 -2.137 0.011", "Ru 1.516 2.137 0.009", "Ru 1.519 0.000 2.135", "Ru 1.516 -2.137 0.009", "Ru -1.521 0.000 2.135", "Ru -1.514 0.000 -2.148", "Ru 1.514 0.000 -2.150", "Al 0.000 2.121 -2.105", "Al 0.000 -2.121 -2.105", "Al 2.989 0.000 -0.012", "Al -2.990 0.000 -0.012", "Al 0.000 2.116 2.139", "Al 0.000 -2.116 2.139", "Al 0.000 0.000 4.218", "Al -0.001 4.219 -0.012", "Al -2.994 2.116 -2.106", "Al -2.994 -2.116 -2.106", "Al 2.994 2.116 -2.106", "Al 2.994 -2.116 -2.106", "Al 2.993 2.118 2.143", "Al 2.993 -2.118 2.143", "Al -2.994 2.118 2.143", "Al -2.994 -2.118 2.143", "Al -0.001 0.000 -4.252"]}, "notes_on_the_results": {"doubts": ["The two farthest sites differ by 0.052 eV, or 6% of the largest energy near the fault, so the reference is that uncertain.", "r²SCAN gave the host's atoms moments of up to 0.39 μB, though it isn't a magnet, and magnetised the fault even without a guest. It tends to overstate metals' magnetism.", "This is the straight path's top. Without a guest, a path that relaxes sideways is 9% lower in r²SCAN."]}, "run_times": ["r²SCAN relaxation of the perfect crystal, in the DFT code (2 atoms): 15 s on 8 vCPUs (AMD EPYC).", "r²SCAN single points of the perfect crystal, in the DFT code (20 atoms): 61 s on 8 vCPUs (AMD EPYC).", "r²SCAN relaxations and single points along a slip, in the DFT code (20 atoms): 681 s on 16 vCPUs (AMD EPYC).", "a search of a guest's sites and forms on the learned potential PET-MAD (120 atoms): 40 s on 16 vCPUs (AMD EPYC).", "r²SCAN runs of the wide cell without a guest, in the DFT code, 2 runs (120 atoms): 124 to 501 s each on 16 vCPUs (AMD EPYC 9R45, Intel Xeon).", "r²SCAN relaxation and single point of a guest at one site, in the DFT code, 5 runs (120 atoms): 1,753 to 4,590 s each on 32 vCPUs (AMD EPYC, AMD EPYC 9755, Intel Xeon).", "PBEsol search for the perfect crystal's volume, in the DFT code (2 atoms): 6 s on 8 vCPUs (AMD EPYC).", "PBEsol single points on r²SCAN's structures, in the DFT code, 4 runs (120 atoms): 433 to 680 s each on 32 vCPUs (AMD EPYC 9755).", "RPBE search for the perfect crystal's volume, in the DFT code (2 atoms): 9 s on 8 vCPUs (AMD EPYC).", "RPBE single points on r²SCAN's structures, in the DFT code, 4 runs (120 atoms): 634 to 772 s each on 32 vCPUs (AMD EPYC 9755)."]}